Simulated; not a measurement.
{"series": "Pairs of Cd on a site of Ga with a defect between the sites in wurtzite GaN, at the charge +1", "what_changes": "the partner", "about": "These values are gathered from the members' own records, and the series may have further members that aren't given here. A pair of members is compared in the methods that have both. The methods disagree on it if two put it in opposite orders, each by more than any stated margin, and it's otherwise too close to tell if one is within that margin. Signs are counted likewise. A percentage is null where the mean size is within the margin. Agreement between methods doesn't show that they're right.", "quantities": [{"quantity": "the relaxation volume with the Fermi level tied to the conduction band's edge, in Å³", "methods_and_checks": ["Plane-wave PAW DFT, from supercells' stresses, with each method on its own lattice. Against measurements, and as a share of their mean size, HSE06 missed the volumes of 12 dopants in Si, Ge, GaAs and diamond by 20% on average, the pressure shifts of 16 levels in Si, Ge, GaAs and InP by 19%, and the traceless dipoles of 6 defects in Si and diamond by 26%, with every clear sign right. Most of those levels' shifts are largely the band's own. No other host was checked, and so no oxide or nitride."], "members": [{"member": "an interstitial Be", "HSE06": 20.4, "DD-r²SCAN": 20.2, "r²SCAN": 20.5}, {"member": "an interstitial Li", "HSE06": 19.0, "DD-r²SCAN": 18.9, "HSEsol": 18.1}], "agreement": {"margin": 0.7, "all methods": {"on_each_member's_sign": {"agree": 2, "disagree": 0}, "on_each_pair's_order": {"agree": 1, "disagree": 0}}, "DD-r²SCAN against HSE06": {"on_each_member's_sign": {"agree": 2, "disagree": 0}, "on_each_pair's_order": {"agree": 1, "disagree": 0}, "mean_difference": -0.15, "mean_absolute_difference_as_percent_of_the_mean_size": 0.8, "mean_absolute_difference_in_changes_between_members_as_percent_of_their_mean_size": 7.1}}}]}